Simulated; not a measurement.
{"material": "Pn-3m Cu₂O(110) on I-42m Cu₂CdGeTe₄(110)", "family": "junctions of semiconductors and insulators", "design": {"substrate": "Cu2CdGeTe4", "film": "Cu2O", "fit": 1}, "method": "One abrupt interface between two stoichiometric slabs in vacuum, at 0 K, with the film strained to the substrate. Indices are on the axes of each space group's standard setting. Each crystal was relaxed beforehand in r²SCAN+rVV10 in VASP. The learned potential PET-MAD ranked its faces and endings, and with D3 chose the arrangement, and but for magnetic metals and some other magnets set the film's thinning and inner displacements and each slab's far face, which DFT holds as they are. r²SCAN+rVV10 in our DFT code (PAW, 480 eV, dipole correction) relaxed up to 6 Å on each side of the interface, and the same atoms of each slab alone, for up to three pairs of endings. The values are those of the pair with the highest work of separation less the cost of its two cuts, which is the potential's less what the bare slabs gain in DFT. That pair's bare film is then compared, by its shape, with a table, made once beforehand, of the substrates that this library's calculations relaxed for the same cut of its face. Here the most like of them lies clearly above the lowest in a cell that tiles this one, of those with no more paired anions. So the film is also started from that lowest slab, strained to fit, and relaxed and run in the same way as the search's. It ends 0.28 J/m² lower, so the work of separation, the film's bare levels and the dipole are that film's. The field that carries the film's band edges to the interface in the joined cell is still fitted with the search's own film. Band edges are those of the unstrained bulk crystals in HSE06, plus any spin–orbit shift, lined up by the atoms' potentials in each slab's middle, and followed to the interface along any field there. The spin–orbit shifts of Cu₂CdGeTe₄ are HSE06's own, on that build. They're how far the whole zone's edges move, against the mean potential, when the coupling is turned on. The spin–orbit shifts of Cu₂O are from r²SCAN in VASP.", "check_against_measurements": {"summary": "The valence offsets were compared with published measurements on 103 pairs, whatever face was measured, and the conduction offsets on 40, many of them derived from measured gaps. They were 0.91 and 0.93 eV off (root mean square). Half of the valence offsets were within 0.38 eV, but 19 missed by over 1 eV, and the worst by 3.9 eV. Sorted afterwards, those with a face that is said to be made neutral by a partly filled plane, or with a warning of a field, did no better than predicting no change, and those with a gap of over 6 eV were about 1.2 eV off. The work and the dipole are unchecked. About a fifth of the library was added after this comparison: most of its magnets, ordered alloys and semimetals, every crystal of over 24 atoms, and those with Pr, Nd or a noble gas.", "properties": {"valence offset": {"bar": "missed, with a mean error in a change of 0.92 eV, against a bar of 0.35 and 1.76 for predicting no change", "least_change_taken_as_resolved": "0.95 eV"}, "conduction offset": {"bar": "missed, with a mean error in a change of 0.70 eV, against a bar of 0.35 and 1.42 for predicting no change", "least_change_taken_as_resolved": "0.95 eV"}}}, "known_limit": "Our DFT code often warns that a k-mesh, which is shifted off Γ, lacks the crystal's symmetry. For 107 bulk crystals with that warning, the HSE06 gaps were within 0.1 eV of VASP's. Its effect on the slabs is untested.", "warnings": ["Nothing tests how far the two crystals would react in time, or whether this interface could be grown. Other faces, endings or oxygen contents can give very different values."], "caution": "Some of these results are doubtful; see the notes after them.", "substrate": {"formula": "Cu2CdGeTe4", "space_group": "I-42m", "lattice_lengths_A": [6.153, 6.153, 11.938], "face": "(110)", "cells_in_the_ending": 1, "outer_planes_before_relaxing": "CuTe, CdGeTe₂ at 2.2 Å (the cut goes through a plane of Cu₂Te₂, and leaves it partly filled, with CuTe)", "on_the_relaxed_bare_face": "each element's outermost atom lies at a depth of 0.0 Å for Te, 0.8 Å for Cu, 2.1 Å for Ge and 2.8 Å for Cd", "hse06_gap_eV": 0.45, "r2scan_rvv10_gap_without_spin_orbit_coupling_eV": 0.16, "spin_orbit_coupling_included": true, "bare_ionisation_energy_eV": 5.12, "bare_electron_affinity_eV": 4.67}, "film": {"formula": "Cu2O", "space_group": "Pn-3m", "lattice_lengths_A": [4.24, 4.24, 4.24], "face": "(110)", "cells_in_the_ending": 1, "outer_planes_before_relaxing": "Cu, Cu₂O₂ at 1.5 Å, Cu₂ at 3.0 Å (the cut goes through a plane of Cu₂, and leaves it partly filled, with Cu)", "on_the_relaxed_bare_face": "each element's outermost atom lies at a depth of 0.0 Å for Cu and 0.1 Å for O", "note": "The lattice lengths are the unstrained crystal's, and the bare levels the strained film's.", "hse06_gap_eV": 1.95, "r2scan_rvv10_gap_without_spin_orbit_coupling_eV": 0.79, "spin_orbit_coupling_included": true, "bare_ionisation_energy_eV": 5.49, "bare_electron_affinity_eV": 3.53}, "fit": "2 cells of Cu₂O(110) on 1 of Cu₂CdGeTe₄(110), with [1-1-1] along [1-11], in 51.9 Å² and 144 atoms; the film is strained by +2.6% and −0.4% in the plane and −1.8% along its normal", "values": {"valence_offset_eV": -0.54, "conduction_offset_eV": 0.96, "work_of_separation_J_per_m2": 0.8, "shortest_distance_across_A": 1.9, "interface_dipole_eV": -0.17, "alignment": "straddling (type I), with the lower conduction edge in Cu₂CdGeTe₄ and the higher valence edge in Cu₂CdGeTe₄"}, "standard_errors": {}, "definitions": {"valence_offset_eV": "The film's valence edge less the substrate's.", "conduction_offset_eV": "The film's conduction edge less the substrate's.", "work_of_separation_J_per_m2": "The energy to part the interface into two relaxed slabs, with the film still strained.", "shortest_distance_across_A": "The shortest distance between an atom of the substrate and one of the film.", "interface_dipole_eV": "How far joining raises the film's levels against the substrate's, from where a common vacuum level puts them."}, "search": ["the learned potential PET-MAD, with D3's dispersion, relaxed 32 placings, and has a work of separation of 1.18 J/m² for this one, against its own bare slabs", "Cu₂CdGeTe₄ ends, before relaxing and in one cell of its face, in CuTe, CdGeTe₂ at 2.2 Å (the cut goes through a plane of Cu₂Te₂, and leaves it partly filled, with CuTe)", "Cu₂O ends, before relaxing and in one cell of its face, in Cu, Cu₂O₂ at 1.5 Å, Cu₂ at 3.0 Å (the cut goes through a plane of Cu₂, and leaves it partly filled, with Cu)"], "other_endings": [], "bonding": "shortest distance across 1.90 Å (O–Cu, the film's atom first); contacts within 1.17 times their covalent radii and 0.7 Å of both atoms' shortest: O–Cu 1.9 per nm² at 1.90 Å, Cu–Te 7.7 per nm² at 2.50–2.85 Å, Cu–Cd 1.9 per nm² at 2.66 Å", "structure": {"cell_A": [[7.386, 0.0, 0.0], [-2.261, 7.032, 0.0], [0.0, 0.0, 64.0]], "symbols": "Cu Te Cd Ge Te Te Te Cu Cu Te Cd Ge Te Te Te Cu Cu Te Cd Ge Te Te Te Cu Cu Te Cd Ge Te Te Te Cu Cu Te Cd Ge Te Te Te Cu Cu Te Cd Ge Te Te Te Cu Cu Cu Cu O O Cu Cu Cu Cu O O Cu Cu Cu Cu O O Cu Cu Cu Cu O O Cu Cu Cu Cu O O Cu Cu Cu Cu O O Cu Cu Cu Cu O O Cu Cu Cu Cu O O Cu Cu Cu Cu O O Cu Cu Cu Cu O O Cu Cu Cu Cu O O Cu Cu Cu Cu O O Cu Cu Cu Cu O O Cu Cu Cu Cu O O Cu Cu Cu Cu O O Cu Cu Cu Cu O O Cu", "substrate_atoms": 48, "positions_from_the_learned_potential_A": [[4.34, 0.61, 8.37], [6.55, 1.07, 7.57], [3.1, 3.44, 10.41], [5.1, 7.03, 9.73], [2.54, 0.74, 10.0], [5.49, 4.44, 9.53], [6.14, 0.99, 11.87], [6.12, 3.59, 11.87], [1.56, 7.01, 12.09], [1.21, 4.49, 12.16], [-2.26, 7.03, 14.19], [2.56, 3.52, 14.19], [5.1, 4.21, 14.19], [2.68, 0.89, 14.19], [1.23, 4.48, 16.24], [1.43, 7.03, 16.36], [-1.13, 3.52, 16.36], [6.06, 0.97, 16.49], [2.56, 3.52, 18.54], [-2.26, 7.03, 18.54], [2.54, 0.69, 18.54], [5.25, 4.41, 18.54], [6.06, 0.97, 20.59], [-1.13, 3.52, 20.71], [1.43, 7.03, 20.71], [1.23, 4.48, 20.84], [-2.26, 7.03, 22.89], [2.56, 3.52, 22.89], [5.1, 4.21, 22.89], [2.68, 0.89, 22.89], [1.23, 4.48, 24.94], [1.43, 7.03, 25.06], [-1.13, 3.52, 25.06], [6.06, 0.97, 25.19], [2.56, 3.52, 27.24], [-2.26, 7.03, 27.24], [2.54, 0.69, 27.24], [5.25, 4.41, 27.24], [6.08, 0.95, 29.42], [6.21, 3.52, 29.46], [3.68, 0.05, 29.46], [1.16, 4.54, 29.32], [7.32, 0.17, 31.91], [2.62, 3.45, 31.19], [5.09, 4.28, 31.71], [2.82, 0.92, 31.77], [1.26, 4.77, 32.93], [-0.57, 3.25, 33.66], [5.88, 2.74, 56.43], [6.2, 0.52, 55.66], [3.67, 2.35, 55.66], [-0.46, 4.16, 55.77], [3.18, 4.08, 55.78], [3.85, 5.0, 54.36], [-0.99, 3.42, 54.12], [3.79, 2.36, 52.82], [6.18, 0.62, 52.82], [4.51, 5.91, 52.88], [5.64, 2.38, 52.79], [6.32, 3.3, 51.37], [3.9, 5.06, 51.37], [6.24, 0.66, 49.9], [3.83, 2.42, 49.9], [-0.42, 4.19, 49.9], [3.26, 4.17, 49.9], [3.9, 5.06, 48.43], [6.32, 3.3, 48.43], [3.83, 2.42, 46.96], [6.24, 0.67, 46.96], [4.55, 5.95, 46.96], [5.67, 2.41, 46.96], [6.32, 3.3, 45.49], [3.9, 5.06, 45.48], [6.24, 0.66, 44.01], [3.83, 2.42, 44.01], [-0.42, 4.19, 44.01], [3.26, 4.17, 44.01], [3.9, 5.06, 42.54], [6.32, 3.3, 42.54], [3.83, 2.42, 41.07], [6.24, 0.67, 41.07], [4.55, 5.95, 41.07], [5.67, 2.41, 41.07], [6.32, 3.3, 39.6], [3.9, 5.06, 39.6], [6.26, 0.67, 38.18], [3.86, 2.48, 38.13], [-0.44, 4.13, 38.1], [3.25, 4.21, 38.12], [3.89, 5.13, 36.65], [6.33, 3.26, 36.59], [3.92, 2.46, 35.26], [6.39, 0.72, 35.01], [4.51, 5.96, 35.13], [5.75, 2.45, 35.04], [1.23, 1.33, 33.86], [1.05, 6.26, 56.43], [1.38, 4.03, 55.66], [-1.16, 5.87, 55.66], [4.37, 0.65, 55.77], [0.62, 0.57, 55.78], [1.29, 1.48, 54.36], [1.58, 6.93, 54.12], [-1.03, 5.87, 52.82], [1.36, 4.14, 52.82], [1.95, 2.39, 52.88], [0.81, 5.9, 52.79], [1.49, 6.82, 51.37], [1.34, 1.54, 51.37], [1.42, 4.18, 49.9], [-1.0, 5.94, 49.9], [4.4, 0.68, 49.9], [0.69, 0.66, 49.9], [1.34, 1.54, 48.43], [1.49, 6.82, 48.43], [-1.0, 5.93, 46.96], [1.42, 4.18, 46.96], [1.99, 2.43, 46.96], [0.84, 5.93, 46.96], [1.49, 6.82, 45.49], [1.34, 1.54, 45.48], [1.42, 4.18, 44.01], [-1.0, 5.94, 44.01], [4.4, 0.68, 44.01], [0.69, 0.66, 44.01], [1.34, 1.54, 42.54], [1.49, 6.82, 42.54], [-1.0, 5.93, 41.07], [1.42, 4.18, 41.07], [1.99, 2.43, 41.07], [0.84, 5.93, 41.07], [1.49, 6.82, 39.6], [1.34, 1.54, 39.6], [1.4, 4.15, 38.15], [-1.02, 5.88, 38.15], [4.44, 0.75, 38.2], [0.7, 0.61, 38.16], [1.43, 1.47, 36.72], [1.44, 6.8, 36.84], [-1.06, 5.97, 35.38], [1.41, 4.1, 35.5], [2.1, 2.35, 35.28], [0.73, 5.84, 35.53], [3.56, 4.77, 33.94]], "relaxed_positions_A": [[4.34, 0.61, 8.37], [6.55, 1.07, 7.57], [3.1, 3.44, 10.41], [5.1, 7.03, 9.73], [2.54, 0.74, 10.0], [5.49, 4.44, 9.53], [6.14, 0.99, 11.87], [6.12, 3.59, 11.87], [1.56, 7.01, 12.09], [1.21, 4.49, 12.16], [-2.26, 7.03, 14.19], [2.56, 3.52, 14.19], [5.1, 4.21, 14.19], [2.68, 0.89, 14.19], [1.23, 4.48, 16.24], [1.43, 7.03, 16.36], [-1.13, 3.52, 16.36], [6.06, 0.97, 16.49], [2.56, 3.52, 18.54], [-2.26, 7.03, 18.54], [2.54, 0.69, 18.54], [5.25, 4.41, 18.54], [6.06, 0.97, 20.59], [-1.13, 3.52, 20.71], [1.43, 7.03, 20.71], [1.23, 4.48, 20.84], [-2.26, 7.03, 22.89], [2.56, 3.52, 22.89], [5.1, 4.21, 22.89], [2.68, 0.89, 22.89], [1.23, 4.48, 24.94], [1.43, 7.03, 25.06], [-1.13, 3.52, 25.06], [6.06, 0.97, 25.19], [2.56, 3.52, 27.24], [-2.26, 7.03, 27.24], [2.54, 0.69, 27.24], [5.25, 4.41, 27.24], [6.07, 0.96, 29.4], [6.2, 3.53, 29.46], [3.65, 0.04, 29.45], [1.17, 4.52, 29.33], [7.41, 0.08, 31.82], [2.61, 3.42, 31.2], [5.1, 4.22, 31.72], [2.86, 0.86, 31.81], [1.25, 4.74, 32.93], [-0.55, 3.26, 33.77], [5.9, 2.75, 56.46], [6.23, 0.53, 55.69], [3.69, 2.36, 55.68], [-0.43, 4.18, 55.79], [3.2, 4.1, 55.81], [3.88, 5.01, 54.38], [-0.96, 3.43, 54.15], [3.82, 2.37, 52.85], [6.2, 0.63, 52.85], [4.54, 5.92, 52.9], [5.66, 2.39, 52.82], [6.34, 3.31, 51.4], [3.93, 5.07, 51.4], [6.26, 0.67, 49.93], [3.85, 2.44, 49.93], [-0.4, 4.2, 49.93], [3.28, 4.18, 49.93], [3.93, 5.07, 48.46], [6.34, 3.31, 48.46], [3.85, 2.43, 46.98], [6.26, 0.68, 46.99], [4.57, 5.96, 46.98], [5.69, 2.42, 46.99], [6.34, 3.31, 45.51], [3.93, 5.07, 45.51], [6.26, 0.67, 44.04], [3.85, 2.44, 44.04], [-0.4, 4.2, 44.04], [3.28, 4.18, 44.04], [3.93, 5.07, 42.57], [6.34, 3.31, 42.57], [3.85, 2.43, 41.1], [6.26, 0.68, 41.1], [4.57, 5.96, 41.1], [5.69, 2.42, 41.1], [6.34, 3.31, 39.62], [3.93, 5.07, 39.62], [6.28, 0.68, 38.2], [3.88, 2.5, 38.16], [-0.42, 4.13, 38.12], [3.28, 4.23, 38.13], [3.92, 5.12, 36.64], [6.37, 3.24, 36.61], [3.91, 2.45, 35.28], [6.38, 0.7, 35.03], [4.53, 5.95, 35.1], [5.74, 2.42, 35.07], [1.2, 1.29, 33.87], [1.08, 6.27, 56.46], [1.4, 4.04, 55.69], [-1.13, 5.88, 55.68], [4.39, 0.66, 55.79], [0.64, 0.58, 55.81], [1.31, 1.49, 54.38], [1.6, 6.94, 54.15], [-1.01, 5.89, 52.85], [1.38, 4.15, 52.85], [1.97, 2.4, 52.9], [0.84, 5.91, 52.82], [1.52, 6.83, 51.4], [1.37, 1.56, 51.4], [1.44, 4.19, 49.93], [-0.97, 5.95, 49.93], [4.42, 0.69, 49.93], [0.72, 0.67, 49.93], [1.36, 1.55, 48.46], [1.52, 6.83, 48.46], [-0.97, 5.94, 46.98], [1.44, 4.19, 46.99], [2.01, 2.44, 46.98], [0.87, 5.94, 46.99], [1.52, 6.83, 45.51], [1.37, 1.56, 45.51], [1.44, 4.19, 44.04], [-0.97, 5.95, 44.04], [4.42, 0.69, 44.04], [0.72, 0.67, 44.04], [1.36, 1.55, 42.57], [1.52, 6.83, 42.57], [-0.97, 5.94, 41.1], [1.44, 4.19, 41.1], [2.01, 2.44, 41.1], [0.87, 5.94, 41.1], [1.52, 6.83, 39.62], [1.37, 1.56, 39.62], [1.43, 4.16, 38.17], [-1.0, 5.88, 38.18], [4.46, 0.76, 38.22], [0.72, 0.61, 38.19], [1.42, 1.49, 36.74], [1.46, 6.85, 36.84], [-1.04, 6.0, 35.34], [1.43, 4.13, 35.57], [2.09, 2.36, 35.28], [0.75, 5.88, 35.52], [3.5, 4.75, 34.01]], "largest_force_eV_per_A": 0.032}, "notes_on_the_results": {"warnings": ["Cu₂CdGeTe₄'s bare levels, and so the dipole, are those of its partly filled plane, and may be far from a real surface's. So may the line-up, where the crystals hardly bond.", "Cu₂O's bare levels, and so the dipole, are those of its partly filled plane, and may be far from a real surface's. So may the line-up, where the crystals hardly bond.", "Alone, the slab of Cu₂O has rearranged, moving an atom of Cu by 2.7 Å. Its bare levels are that slab's, and the work is measured against it.", "The joined cell is the search's own, and wasn't started again from the lower bare film, so it may not be the lowest. A lower one would have a higher work, and could have another line-up and dipole.", "The comparison with measurements had each search's own bare slabs and joined cell, so it doesn't test a work that is found this way.", "The comparison with measurements had no search of the whole zone, and took every spin–orbit shift from r²SCAN, so it doesn't test how the edges of Cu₂CdGeTe₄ are found here."]}, "run_times": ["structure search with the learned potential PET-MAD and D3 (144 atoms): 335 s on 16 vCPUs (AMD EPYC).", "r²SCAN+rVV10 potentials and edges of a bulk crystal in our DFT code, 2 runs (6 to 8 atoms): 6 to 7 s each on 16 vCPUs (AMD EPYC).", "HSE06 band edges of a bulk crystal in our DFT code, 2 runs (6 to 8 atoms): 9 to 37 s each on 16 vCPUs (AMD EPYC).", "r²SCAN+rVV10 relaxation of a slab in our DFT code, 3 runs (48 to 144 atoms): 42 to 396 s each on 16 vCPUs (AMD EPYC).", "r²SCAN+rVV10 single point of a slab in our DFT code, 3 runs (48 to 144 atoms): 95 to 392 s each on 16 vCPUs (AMD EPYC).", "r²SCAN+rVV10 relaxation of the film that starts from the table's slab in our DFT code (96 atoms): 240 s on 16 vCPUs (Intel Xeon).", "r²SCAN+rVV10 single point of the film that starts from the table's slab in our DFT code (96 atoms): 128 s on 16 vCPUs (Intel Xeon).", "HSE06 band edges of Cu₂CdGeTe₄, at listed points and over the zone, in our DFT code (8 atoms): 32 s on 16 vCPUs (AMD EPYC).", "HSE06 band edges of Cu₂CdGeTe₄ over the zone, without and with spin–orbit coupling, each started from r²SCAN, in our DFT code (8 atoms): 765 s on 16 vCPUs (Intel Xeon).", "HSE06 band edges of Cu₂O, at listed points and over the zone, in our DFT code (6 atoms): 9 s on 16 vCPUs (AMD EPYC)."]}